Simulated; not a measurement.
{"series": "Guests on Ga's site in Ga3AlP4 (P-43m)", "what_changes": "the guest", "about": "These values are gathered from the members' own records, and the series may have further members that aren't given here. A pair of members is compared in the methods that have both. The methods disagree on it if two put it in opposite orders, each by more than any stated margin, and it's otherwise too close to tell if one is within that margin. Signs are counted likewise. A percentage is null where the mean size is within the margin. Agreement between methods doesn't show that they're right.", "quantities": [{"quantity": "the donor level, at which it stops being positive, in eV below the conduction-band bottom", "methods_and_checks": ["Each member is one guest atom in a supercell at one k-point, corrected for the cell's size, and usually by a larger cell in r²SCAN, which in narrow gaps has four. With VASP its structures were searched for in PBEsol and relaxed in r²SCAN, with rVV10 where that is named. The hybrids HSE06 and DD-RSH-CAM, in our DFT code, start mainly from those and from each other's, and r²SCAN's levels are set against HSE06's band edges, so the three aren't independent. Spin–orbit coupling is left out. Where an element has several sites, members may be on different ones. A value that isn't settled is left out, and the members' own records have further doubts. On 104 measured levels r²SCAN was 14% of the gap off on average, which passed our mark. It missed on 3d metals on a site and in Ge. On 105 measured levels HSE06 was 13% of the gap off on average, which passed our mark. It missed on 3d metals on a site, on interstitials and in Ge. On 98 measured levels DD-RSH-CAM was 16% of the gap off on average, which passed our mark. It missed on 3d metals on a site, on interstitials, in Ge, on single acceptors, on interstitial hydrogen and on 3d metals. The tests of the method as it's run here weren't blind: the calculation, and our rules for which values count, were refined after results on those cases had been seen, though nothing was fitted to them. In earlier blind tests against measurement, all three passed our mark on hydrogen and missed it on single donors, and r²SCAN passed it on 3d metals and missed it on single acceptors. A level in the gap is never negative, so the tally of signs says nothing here."], "members": [{"member": "Li", "note": "None is counted, though there may be one, in each method."}, {"member": "Be", "note": "None was found in each method."}, {"member": "B", "note": "None was found in each method."}, {"member": "C", "note": "It is (+1/−1) in HSE06 and DD-RSH-CAM.", "r²SCAN": 0.9, "HSE06": 0.75, "DD-RSH-CAM": 0.74}, {"member": "Na", "note": "It is (+4/0) in DD-RSH-CAM. None was found in HSE06. It has no larger supercell.", "r²SCAN": 2.21, "DD-RSH-CAM": 2.29}, {"member": "Mg", "note": "None was found in each method."}, {"member": "Si", "note": "A hydrogen-like model gives it in r²SCAN. A spread carrier makes it less sure in HSE06. It isn't settled in DD-RSH-CAM.", "r²SCAN": 0.04, "HSE06": 0.21}, {"member": "K", "r²SCAN": 1.95, "HSE06": 2.03, "DD-RSH-CAM": 2.05}, {"member": "Ca", "note": "None was found in each method."}, {"member": "Sc", "note": "None was found in each method."}, {"member": "Ti", "r²SCAN": 1.36, "HSE06": 1.63, "DD-RSH-CAM": 1.77}, {"member": "V", "note": "None was found in HSE06 and DD-RSH-CAM.", "r²SCAN": 2.15}, {"member": "Cr", "r²SCAN": 1.59, "HSE06": 1.87, "DD-RSH-CAM": 2.16}, {"member": "Mn", "note": "It isn't settled in DD-RSH-CAM.", "r²SCAN": 2.04, "HSE06": 2.27}, {"member": "Fe", "note": "None was found in HSE06 and DD-RSH-CAM. None is counted, though there may be one, in r²SCAN."}, {"member": "Co", "note": "None was found in HSE06 and DD-RSH-CAM.", "r²SCAN": 2.06}, {"member": "Ni", "note": "None was found in each method."}, {"member": "Cu", "note": "None was found in r²SCAN and HSE06. It isn't settled in DD-RSH-CAM."}, {"member": "Zn", "note": "None was found in each method."}, {"member": "Ge", "note": "A spread carrier makes it less sure in HSE06. It isn't settled in DD-RSH-CAM.", "r²SCAN": 0.18, "HSE06": 0.23}, {"member": "As", "r²SCAN": 1.09, "HSE06": 1.03, "DD-RSH-CAM": 1.01}, {"member": "Sr", "note": "None was found in HSE06.", "r²SCAN": 2.25, "DD-RSH-CAM": 2.31}, {"member": "Y", "note": "None was found in each method."}, {"member": "Zr", "r²SCAN": 0.86, "HSE06": 0.88, "DD-RSH-CAM": 0.87}, {"member": "Nb", "r²SCAN": 1.54, "HSE06": 1.59, "DD-RSH-CAM": 1.64}, {"member": "Mo", "r²SCAN": 1.2, "HSE06": 1.26, "DD-RSH-CAM": 1.2}, {"member": "Ru", "r²SCAN": 1.35, "HSE06": 1.44, "DD-RSH-CAM": 1.47}, {"member": "Rh", "r²SCAN": 1.62, "HSE06": 1.75, "DD-RSH-CAM": 1.77}, {"member": "Pd", "r²SCAN": 1.83, "HSE06": 1.92, "DD-RSH-CAM": 1.96}, {"member": "Ag", "r²SCAN": 2.18, "HSE06": 2.26, "DD-RSH-CAM": 2.24}, {"member": "Cd", "note": "None was found in r²SCAN and HSE06. It isn't settled in DD-RSH-CAM."}, {"member": "In", "note": "None was found in each method."}, {"member": "Sn", "note": "A hydrogen-like model gives it in r²SCAN. A spread carrier makes it less sure in HSE06. It isn't settled in DD-RSH-CAM.", "r²SCAN": 0.04, "HSE06": 0.15}, {"member": "Sb", "r²SCAN": 0.84, "HSE06": 0.8, "DD-RSH-CAM": 0.8}, {"member": "Ba", "r²SCAN": 1.94, "HSE06": 1.96, "DD-RSH-CAM": 1.94}, {"member": "La", "note": "None was found in HSE06. It has no larger supercell.", "r²SCAN": 2.24, "DD-RSH-CAM": 2.35}, {"member": "Ce", "note": "None was found in HSE06 and DD-RSH-CAM.", "r²SCAN": 1.84}, {"member": "Gd", "note": "None was found in each method. Its 4f electrons are held in the core."}, {"member": "Er", "note": "None was found in each method. Its 4f electrons are held in the core."}, {"member": "Hf", "note": "It rests on a trapped carrier's orbital in r²SCAN.", "r²SCAN": 0.74, "HSE06": 0.68, "DD-RSH-CAM": 0.67}, {"member": "Ta", "r²SCAN": 1.27, "HSE06": 1.28, "DD-RSH-CAM": 1.33}, {"member": "W", "r²SCAN": 1.12, "HSE06": 1.12, "DD-RSH-CAM": 1.09}, {"member": "Re", "r²SCAN": 1.65, "HSE06": 1.7, "DD-RSH-CAM": 1.72}, {"member": "Ir", "r²SCAN": 1.51, "HSE06": 1.6, "DD-RSH-CAM": 1.62}, {"member": "Pt", "r²SCAN": 1.68, "HSE06": 1.76, "DD-RSH-CAM": 1.74}, {"member": "Au", "r²SCAN": 2.12, "HSE06": 2.21, "DD-RSH-CAM": 2.19}, {"member": "Pb", "r²SCAN": 0.7, "HSE06": 0.59, "DD-RSH-CAM": 0.56}, {"member": "Bi", "r²SCAN": 1.21, "HSE06": 1.17, "DD-RSH-CAM": 1.15}], "agreement": {"margin": 0.05, "all methods": {"on_each_member's_sign": {"agree": 28, "disagree": 0, "too_close_to_tell": 2}, "on_each_pair's_order": {"agree": 386, "disagree": 9, "too_close_to_tell": 28}}, "HSE06 against r²SCAN": {"on_each_member's_sign": {"agree": 25, "disagree": 0, "too_close_to_tell": 2}, "on_each_pair's_order": {"agree": 324, "disagree": 3, "too_close_to_tell": 24}, "mean_difference": 0.0589, "mean_absolute_difference_as_percent_of_the_mean_size": 7.3, "mean_absolute_difference_in_changes_between_members_as_percent_of_their_mean_size": 16.8}, "DD-RSH-CAM against r²SCAN": {"on_each_member's_sign": {"agree": 26, "disagree": 0}, "on_each_pair's_order": {"agree": 294, "disagree": 8, "too_close_to_tell": 23}, "mean_difference": 0.065, "mean_absolute_difference_as_percent_of_the_mean_size": 7.3, "mean_absolute_difference_in_changes_between_members_as_percent_of_their_mean_size": 26.3}}}, {"quantity": "the acceptor level, at which it turns negative, in eV above the valence-band top", "methods_and_checks": ["Each member is one guest atom in a supercell at one k-point, corrected for the cell's size, and usually by a larger cell in r²SCAN, which in narrow gaps has four. With VASP its structures were searched for in PBEsol and relaxed in r²SCAN, with rVV10 where that is named. The hybrids HSE06 and DD-RSH-CAM, in our DFT code, start mainly from those and from each other's, and r²SCAN's levels are set against HSE06's band edges, so the three aren't independent. Spin–orbit coupling is left out. Where an element has several sites, members may be on different ones. A value that isn't settled is left out, and the members' own records have further doubts. On 104 measured levels r²SCAN was 14% of the gap off on average, which passed our mark. It missed on 3d metals on a site and in Ge. On 105 measured levels HSE06 was 13% of the gap off on average, which passed our mark. It missed on 3d metals on a site, on interstitials and in Ge. On 98 measured levels DD-RSH-CAM was 16% of the gap off on average, which passed our mark. It missed on 3d metals on a site, on interstitials, in Ge, on single acceptors, on interstitial hydrogen and on 3d metals. The tests of the method as it's run here weren't blind: the calculation, and our rules for which values count, were refined after results on those cases had been seen, though nothing was fitted to them. In earlier blind tests against measurement, all three passed our mark on hydrogen and missed it on single donors, and r²SCAN passed it on 3d metals and missed it on single acceptors. A level in the gap is never negative, so the tally of signs says nothing here."], "members": [{"member": "Li", "note": "A spread carrier makes it less sure in HSE06 and DD-RSH-CAM. It isn't settled in r²SCAN.", "HSE06": 0.28, "DD-RSH-CAM": 0.37}, {"member": "Be", "note": "A hydrogen-like model gives it in each method.", "r²SCAN": 0.08, "HSE06": 0.08, "DD-RSH-CAM": 0.08}, {"member": "B", "note": "None was found in each method."}, {"member": "C", "note": "It is (+1/−1) in HSE06 and DD-RSH-CAM.", "r²SCAN": 1.53, "HSE06": 1.54, "DD-RSH-CAM": 1.64}, {"member": "Na", "note": "It isn't settled in r²SCAN. It has no larger supercell.", "HSE06": 0.45, "DD-RSH-CAM": 0.55}, {"member": "Mg", "note": "A hydrogen-like model gives it in each method.", "r²SCAN": 0.08, "HSE06": 0.08, "DD-RSH-CAM": 0.08}, {"member": "Si", "note": "None was found in r²SCAN and HSE06. It isn't settled in DD-RSH-CAM."}, {"member": "K", "r²SCAN": 0.86, "HSE06": 0.84, "DD-RSH-CAM": 0.93}, {"member": "Ca", "r²SCAN": 0.38, "HSE06": 0.27, "DD-RSH-CAM": 0.38}, {"member": "Sc", "note": "None was found in each method."}, {"member": "Ti", "r²SCAN": 1.75, "HSE06": 1.72, "DD-RSH-CAM": 1.75}, {"member": "V", "r²SCAN": 1.8, "HSE06": 1.68, "DD-RSH-CAM": 1.65}, {"member": "Cr", "r²SCAN": 1.21, "HSE06": 0.97, "DD-RSH-CAM": 0.82}, {"member": "Mn", "note": "It isn't settled in DD-RSH-CAM.", "r²SCAN": 0.67, "HSE06": 0.41}, {"member": "Fe", "r²SCAN": 1.06, "HSE06": 0.77, "DD-RSH-CAM": 0.94}, {"member": "Co", "r²SCAN": 0.59, "HSE06": 0.27, "DD-RSH-CAM": 0.23}, {"member": "Ni", "r²SCAN": 0.88, "HSE06": 0.52, "DD-RSH-CAM": 0.22}, {"member": "Cu", "note": "It isn't settled in r²SCAN and DD-RSH-CAM.", "HSE06": 0.47}, {"member": "Zn", "note": "A hydrogen-like model gives it in each method.", "r²SCAN": 0.08, "HSE06": 0.08, "DD-RSH-CAM": 0.08}, {"member": "Ge", "note": "None was found in r²SCAN and HSE06. It isn't settled in DD-RSH-CAM."}, {"member": "As", "note": "None is counted, though there may be one, in each method."}, {"member": "Sr", "r²SCAN": 0.68, "HSE06": 0.58, "DD-RSH-CAM": 0.7}, {"member": "Y", "note": "None was found in each method."}, {"member": "Zr", "r²SCAN": 2.14, "HSE06": 2.21, "DD-RSH-CAM": 2.27}, {"member": "Nb", "r²SCAN": 2.22, "HSE06": 2.2, "DD-RSH-CAM": 2.27}, {"member": "Mo", "r²SCAN": 1.69, "HSE06": 1.72, "DD-RSH-CAM": 1.81}, {"member": "Ru", "r²SCAN": 1.53, "HSE06": 1.47, "DD-RSH-CAM": 1.5}, {"member": "Rh", "r²SCAN": 1.19, "HSE06": 1.14, "DD-RSH-CAM": 1.08}, {"member": "Pd", "r²SCAN": 1.09, "HSE06": 1.0, "DD-RSH-CAM": 1.06}, {"member": "Ag", "note": "It isn't settled in r²SCAN.", "HSE06": 0.58, "DD-RSH-CAM": 0.67}, {"member": "Cd", "note": "It is probably shallower than is given in r²SCAN. A spread carrier makes it less sure in HSE06. It isn't settled in DD-RSH-CAM.", "r²SCAN": 0.18, "HSE06": 0.3}, {"member": "In", "note": "None was found in each method."}, {"member": "Sn", "note": "None is counted, though there may be one, in r²SCAN and HSE06. It isn't settled in DD-RSH-CAM."}, {"member": "Sb", "note": "None is counted, though there may be one, in each method."}, {"member": "Ba", "r²SCAN": 1.09, "HSE06": 0.96, "DD-RSH-CAM": 1.09}, {"member": "La", "note": "None was found in each method. It has no larger supercell."}, {"member": "Ce", "note": "None was found in each method."}, {"member": "Gd", "note": "None was found in each method. Its 4f electrons are held in the core."}, {"member": "Er", "note": "None was found in each method. Its 4f electrons are held in the core."}, {"member": "Hf", "note": "None is counted, though there may be one, in each method."}, {"member": "Ta", "r²SCAN": 2.19, "HSE06": 2.22, "DD-RSH-CAM": 2.28}, {"member": "W", "r²SCAN": 1.77, "HSE06": 1.83, "DD-RSH-CAM": 1.9}, {"member": "Re", "r²SCAN": 1.88, "HSE06": 1.88, "DD-RSH-CAM": 1.96}, {"member": "Ir", "r²SCAN": 1.34, "HSE06": 1.33, "DD-RSH-CAM": 1.38}, {"member": "Pt", "r²SCAN": 1.17, "HSE06": 1.14, "DD-RSH-CAM": 1.19}, {"member": "Au", "r²SCAN": 0.76, "HSE06": 0.68, "DD-RSH-CAM": 0.76}, {"member": "Pb", "r²SCAN": 2.01, "HSE06": 2.04, "DD-RSH-CAM": 2.13}, {"member": "Bi", "note": "None is counted, though there may be one, in each method."}], "agreement": {"margin": 0.05, "all methods": {"on_each_member's_sign": {"agree": 32, "disagree": 0}, "on_each_pair's_order": {"agree": 449, "disagree": 13, "too_close_to_tell": 28}}, "DD-RSH-CAM against HSE06": {"on_each_member's_sign": {"agree": 30, "disagree": 0}, "on_each_pair's_order": {"agree": 407, "disagree": 5, "too_close_to_tell": 23}, "mean_difference": 0.0413, "mean_absolute_difference_as_percent_of_the_mean_size": 7.4, "mean_absolute_difference_in_changes_between_members_as_percent_of_their_mean_size": 11.0}, "r²SCAN against HSE06": {"on_each_member's_sign": {"agree": 29, "disagree": 0}, "on_each_pair's_order": {"agree": 377, "disagree": 3, "too_close_to_tell": 26}, "mean_difference": 0.0679, "mean_absolute_difference_as_percent_of_the_mean_size": 8.4, "mean_absolute_difference_in_changes_between_members_as_percent_of_their_mean_size": 16.0}}}, {"quantity": "formation energy from the elements at 0 K, with the Fermi level in mid-gap, in eV", "methods_and_checks": ["The guest comes from its element at 0 K, and any atom that it replaces returns to its own, so no compound limits their chemical potentials. The Fermi level is in the middle of HSE06's gap, and each method has its own lowest charge there. The elements have r²SCAN's structures and magnetic orders in each method, but for weak moments and moves worth under 0.05 eV, and any change that r²SCAN found in a larger supercell is added in each. Unless it's noted otherwise, the r²SCAN and rev-vdW-DF2 values are VASP's, shifted by our DFT code's difference from it on single points in r²SCAN. The HSE06 value comes from the same code and supercells as its levels, with no dispersion forces. The rev-vdW-DF2 value comes from single points in VASP on r²SCAN's structures and spins, at each charge within 0.5 eV of the lowest in r²SCAN. HSE06's and rev-vdW-DF2's formation energies haven't been checked against measurements."], "members": [{"member": "Li", "r²SCAN": 1.19, "HSE06": 1.32, "rev-vdW-DF2": 0.92}, {"member": "Be", "r²SCAN": 0.32, "HSE06": 0.33, "rev-vdW-DF2": 0.03}, {"member": "B", "r²SCAN": 1.4, "HSE06": 1.37, "rev-vdW-DF2": 1.04}, {"member": "C", "r²SCAN": 4.7, "HSE06": 4.66, "rev-vdW-DF2": 4.11}, {"member": "Na", "note": "It has no larger supercell.", "r²SCAN": 2.46, "HSE06": 2.7, "rev-vdW-DF2": 2.38}, {"member": "Mg", "r²SCAN": 0.12, "HSE06": 0.25, "rev-vdW-DF2": 0.07}, {"member": "Si", "r²SCAN": 0.86, "HSE06": 0.83, "rev-vdW-DF2": 0.73}, {"member": "K", "r²SCAN": 4.0, "HSE06": 4.34, "rev-vdW-DF2": 3.7}, {"member": "Ca", "r²SCAN": 0.61, "HSE06": 0.79, "rev-vdW-DF2": 0.59}, {"member": "Sc", "note": "HSE06's value rests on elemental Sc, and a hybrid is poorly suited to a metal with partly filled d bands.", "r²SCAN": -0.57, "HSE06": -0.58, "rev-vdW-DF2": -0.4}, {"member": "Ti", "note": "HSE06's value rests on elemental Ti, and a hybrid is poorly suited to a metal with partly filled d bands.", "r²SCAN": 0.45, "HSE06": 0.26, "rev-vdW-DF2": 0.68}, {"member": "V", "note": "HSE06's value rests on elemental V, and a hybrid is poorly suited to a metal with partly filled d bands.", "r²SCAN": 0.73, "HSE06": 0.2, "rev-vdW-DF2": 1.22}, {"member": "Cr", "note": "The charge in mid-gap is 0 in r²SCAN, −1 in HSE06, 0 in rev-vdW-DF2. HSE06's value rests on elemental Cr, and a hybrid is poorly suited to a magnetic metal.", "r²SCAN": 1.64, "HSE06": 1.44, "rev-vdW-DF2": 1.87}, {"member": "Mn", "note": "HSE06's value rests on elemental Mn, and a hybrid is poorly suited to a magnetic metal.", "r²SCAN": 0.51, "HSE06": 0.03, "rev-vdW-DF2": 1.09}, {"member": "Fe", "note": "HSE06's value rests on elemental Fe, and a hybrid is poorly suited to a magnetic metal.", "r²SCAN": 1.55, "HSE06": 0.95, "rev-vdW-DF2": 1.69}, {"member": "Co", "note": "HSE06's value rests on elemental Co, and a hybrid is poorly suited to a magnetic metal.", "r²SCAN": 1.26, "HSE06": 0.57, "rev-vdW-DF2": 1.49}, {"member": "Ni", "note": "HSE06's value rests on elemental Ni, and a hybrid is poorly suited to a magnetic metal.", "r²SCAN": 1.57, "HSE06": 1.15, "rev-vdW-DF2": 1.59}, {"member": "Cu", "note": "The charge in mid-gap is −1 in r²SCAN, −2 in HSE06.", "r²SCAN": 1.78, "HSE06": 1.83}, {"member": "Zn", "r²SCAN": 0.4, "HSE06": 0.46, "rev-vdW-DF2": 0.33}, {"member": "Ge", "r²SCAN": 1.23, "HSE06": 1.18, "rev-vdW-DF2": 1.1}, {"member": "As", "note": "The charge in mid-gap is +1 in r²SCAN, +1 in HSE06, 0 in rev-vdW-DF2.", "r²SCAN": 2.82, "HSE06": 2.87, "rev-vdW-DF2": 2.44}, {"member": "Sr", "r²SCAN": 1.46, "HSE06": 1.62, "rev-vdW-DF2": 1.44}, {"member": "Y", "note": "HSE06's value rests on elemental Y, and a hybrid is poorly suited to a metal with partly filled d bands.", "r²SCAN": -0.24, "HSE06": -0.2, "rev-vdW-DF2": -0.02}, {"member": "Zr", "note": "HSE06's value rests on elemental Zr, and a hybrid is poorly suited to a metal with partly filled d bands.", "r²SCAN": 0.55, "HSE06": 0.64, "rev-vdW-DF2": 0.79}, {"member": "Nb", "note": "HSE06's value rests on elemental Nb, and a hybrid is poorly suited to a metal with partly filled d bands.", "r²SCAN": 1.62, "HSE06": 1.63, "rev-vdW-DF2": 2.01}, {"member": "Mo", "note": "HSE06's value rests on elemental Mo, and a hybrid is poorly suited to a metal with partly filled d bands.", "r²SCAN": 2.5, "HSE06": 2.55, "rev-vdW-DF2": 2.65}, {"member": "Ru", "note": "HSE06's value rests on elemental Ru, and a hybrid is poorly suited to a metal with partly filled d bands.", "r²SCAN": 2.02, "HSE06": 1.83, "rev-vdW-DF2": 2.1}, {"member": "Rh", "note": "The charge in mid-gap is 0 in r²SCAN, −1 in HSE06, 0 in rev-vdW-DF2. HSE06's value rests on elemental Rh, and a hybrid is poorly suited to a metal with partly filled d bands.", "r²SCAN": 1.82, "HSE06": 1.57, "rev-vdW-DF2": 1.72}, {"member": "Pd", "note": "HSE06's value rests on elemental Pd, and a hybrid is poorly suited to a metal with partly filled d bands.", "r²SCAN": 2.22, "HSE06": 2.09, "rev-vdW-DF2": 2.08}, {"member": "Ag", "note": "The charge in mid-gap is −1 in r²SCAN, −2 in HSE06.", "r²SCAN": 2.56, "HSE06": 2.6}, {"member": "Cd", "r²SCAN": 1.08, "HSE06": 1.18, "rev-vdW-DF2": 1.07}, {"member": "In", "r²SCAN": 0.48, "HSE06": 0.57, "rev-vdW-DF2": 0.65}, {"member": "Sn", "r²SCAN": 1.28, "HSE06": 1.27, "rev-vdW-DF2": 1.24}, {"member": "Sb", "r²SCAN": 2.98, "HSE06": 3.05, "rev-vdW-DF2": 2.83}, {"member": "Ba", "r²SCAN": 2.31, "HSE06": 2.46, "rev-vdW-DF2": 2.16}, {"member": "La", "note": "HSE06's value rests on elemental La, and a hybrid is poorly suited to a metal with partly filled d bands. It has no larger supercell.", "r²SCAN": 0.36, "HSE06": 0.4, "rev-vdW-DF2": 0.62}, {"member": "Ce", "note": "HSE06's value rests on elemental Ce, and a hybrid is poorly suited to a metal with partly filled d bands.", "r²SCAN": 0.52, "HSE06": -0.25, "rev-vdW-DF2": 1.12}, {"member": "Gd", "note": "The 4f electrons of Gd are held in the core, in the metal too, which may move all these values alike by some tenths of an eV. Its 4f electrons are held in the core.", "r²SCAN": -0.08, "HSE06": -0.01, "rev-vdW-DF2": 0.21}, {"member": "Er", "note": "The 4f electrons of Er are held in the core, in the metal too, which may move all these values alike by some tenths of an eV. Its 4f electrons are held in the core.", "r²SCAN": -0.28, "HSE06": -0.19, "rev-vdW-DF2": 0.01}, {"member": "Hf", "note": "HSE06's value rests on elemental Hf, and a hybrid is poorly suited to a metal with partly filled d bands.", "r²SCAN": 0.55, "HSE06": 0.65, "rev-vdW-DF2": 0.78}, {"member": "Ta", "note": "HSE06's value rests on elemental Ta, and a hybrid is poorly suited to a metal with partly filled d bands.", "r²SCAN": 2.1, "HSE06": 2.17, "rev-vdW-DF2": 2.41}, {"member": "W", "note": "The charge in mid-gap is +1 in r²SCAN, +1 in HSE06, 0 in rev-vdW-DF2. HSE06's value rests on elemental W, and a hybrid is poorly suited to a metal with partly filled d bands.", "r²SCAN": 3.17, "HSE06": 3.36, "rev-vdW-DF2": 3.24}, {"member": "Re", "note": "HSE06's value rests on elemental Re, and a hybrid is poorly suited to a metal with partly filled d bands.", "r²SCAN": 2.69, "HSE06": 2.76, "rev-vdW-DF2": 2.76}, {"member": "Ir", "note": "HSE06's value rests on elemental Ir, and a hybrid is poorly suited to a metal with partly filled d bands.", "r²SCAN": 2.02, "HSE06": 1.94, "rev-vdW-DF2": 1.97}, {"member": "Pt", "note": "The charge in mid-gap is 0 in r²SCAN, −1 in HSE06, −1 in rev-vdW-DF2. HSE06's value rests on elemental Pt, and a hybrid is poorly suited to a metal with partly filled d bands.", "r²SCAN": 1.94, "HSE06": 1.9, "rev-vdW-DF2": 1.93}, {"member": "Au", "r²SCAN": 2.25, "HSE06": 2.38, "rev-vdW-DF2": 2.07}, {"member": "Pb", "r²SCAN": 2.14, "HSE06": 2.21, "rev-vdW-DF2": 2.22}, {"member": "Bi", "r²SCAN": 3.07, "HSE06": 3.19, "rev-vdW-DF2": 2.84}], "agreement": {"margin": 0.1, "all methods": {"on_each_member's_sign": {"agree": 41, "disagree": 1, "too_close_to_tell": 6}, "on_each_pair's_order": {"agree": 955, "disagree": 71, "too_close_to_tell": 102}}, "HSE06 against r²SCAN": {"on_each_member's_sign": {"agree": 45, "disagree": 1, "too_close_to_tell": 2}, "on_each_pair's_order": {"agree": 1016, "disagree": 29, "too_close_to_tell": 83}, "mean_difference": -0.0375, "mean_absolute_difference_as_percent_of_the_mean_size": 10.3, "mean_absolute_difference_in_changes_between_members_as_percent_of_their_mean_size": 18.7}, "rev-vdW-DF2 against r²SCAN": {"on_each_member's_sign": {"agree": 41, "disagree": 0, "too_close_to_tell": 5}, "on_each_pair's_order": {"agree": 916, "disagree": 22, "too_close_to_tell": 97}, "mean_difference": 0.0389, "mean_absolute_difference_as_percent_of_the_mean_size": 13.2, "mean_absolute_difference_in_changes_between_members_as_percent_of_their_mean_size": 22.0}}}, {"quantity": "its charge with the Fermi level in mid-gap", "methods_and_checks": ["Each member is one guest atom in a supercell at one k-point, corrected for the cell's size, and usually by a larger cell in r²SCAN, which in narrow gaps has four. With VASP its structures were searched for in PBEsol and relaxed in r²SCAN, with rVV10 where that is named. The hybrids HSE06 and DD-RSH-CAM, in our DFT code, start mainly from those and from each other's, and r²SCAN's levels are set against HSE06's band edges, so the three aren't independent. Spin–orbit coupling is left out. Where an element has several sites, members may be on different ones. A value that isn't settled is left out, and the members' own records have further doubts. On 104 measured levels r²SCAN was 14% of the gap off on average, which passed our mark. It missed on 3d metals on a site and in Ge. On 105 measured levels HSE06 was 13% of the gap off on average, which passed our mark. It missed on 3d metals on a site, on interstitials and in Ge. On 98 measured levels DD-RSH-CAM was 16% of the gap off on average, which passed our mark. It missed on 3d metals on a site, on interstitials, in Ge, on single acceptors, on interstitial hydrogen and on 3d metals. The tests of the method as it's run here weren't blind: the calculation, and our rules for which values count, were refined after results on those cases had been seen, though nothing was fitted to them. In earlier blind tests against measurement, all three passed our mark on hydrogen and missed it on single donors, and r²SCAN passed it on 3d metals and missed it on single acceptors. In the tallies, a charge of 0 or two equal charges count as too close to tell."], "members": [{"member": "Li", "r²SCAN": -2.0, "HSE06": -2.0, "DD-RSH-CAM": -2.0}, {"member": "Be", "r²SCAN": -1.0, "HSE06": -1.0, "DD-RSH-CAM": -1.0}, {"member": "B", "r²SCAN": 0.0, "HSE06": 0.0, "DD-RSH-CAM": 0.0}, {"member": "C", "r²SCAN": 1.0, "HSE06": 1.0, "DD-RSH-CAM": 1.0}, {"member": "Na", "note": "It has no larger supercell.", "r²SCAN": -2.0, "HSE06": -2.0, "DD-RSH-CAM": -2.0}, {"member": "Mg", "r²SCAN": -1.0, "HSE06": -1.0, "DD-RSH-CAM": -1.0}, {"member": "Si", "r²SCAN": 1.0, "HSE06": 1.0}, {"member": "K", "r²SCAN": -1.0, "HSE06": -1.0, "DD-RSH-CAM": -1.0}, {"member": "Ca", "r²SCAN": -1.0, "HSE06": -1.0, "DD-RSH-CAM": -1.0}, {"member": "Sc", "r²SCAN": 0.0, "HSE06": 0.0, "DD-RSH-CAM": 0.0}, {"member": "Ti", "r²SCAN": 0.0, "HSE06": 0.0, "DD-RSH-CAM": 0.0}, {"member": "V", "r²SCAN": 0.0, "HSE06": 0.0, "DD-RSH-CAM": 0.0}, {"member": "Cr", "r²SCAN": 0.0, "HSE06": -1.0, "DD-RSH-CAM": -1.0}, {"member": "Mn", "r²SCAN": -1.0, "HSE06": -1.0}, {"member": "Fe", "r²SCAN": -1.0, "HSE06": -1.0, "DD-RSH-CAM": -1.0}, {"member": "Co", "r²SCAN": -1.0, "HSE06": -1.0, "DD-RSH-CAM": -1.0}, {"member": "Ni", "r²SCAN": -1.0, "HSE06": -1.0, "DD-RSH-CAM": -1.0}, {"member": "Cu", "r²SCAN": -1.0, "HSE06": -2.0}, {"member": "Zn", "r²SCAN": -1.0, "HSE06": -1.0, "DD-RSH-CAM": -1.0}, {"member": "Ge", "r²SCAN": 1.0, "HSE06": 1.0}, {"member": "As", "r²SCAN": 1.0, "HSE06": 1.0, "DD-RSH-CAM": 1.0}, {"member": "Sr", "r²SCAN": -1.0, "HSE06": -1.0, "DD-RSH-CAM": -1.0}, {"member": "Y", "r²SCAN": 0.0, "HSE06": 0.0, "DD-RSH-CAM": 0.0}, {"member": "Zr", "r²SCAN": 1.0, "HSE06": 1.0, "DD-RSH-CAM": 1.0}, {"member": "Nb", "r²SCAN": 0.0, "HSE06": 0.0, "DD-RSH-CAM": 0.0}, {"member": "Mo", "r²SCAN": 0.0, "HSE06": 0.0, "DD-RSH-CAM": 0.0}, {"member": "Ru", "r²SCAN": 0.0, "HSE06": 0.0, "DD-RSH-CAM": 0.0}, {"member": "Rh", "r²SCAN": 0.0, "HSE06": -1.0, "DD-RSH-CAM": -1.0}, {"member": "Pd", "r²SCAN": -1.0, "HSE06": -1.0, "DD-RSH-CAM": -1.0}, {"member": "Ag", "r²SCAN": -1.0, "HSE06": -2.0, "DD-RSH-CAM": -2.0}, {"member": "Cd", "r²SCAN": -1.0, "HSE06": -1.0}, {"member": "In", "r²SCAN": 0.0, "HSE06": 0.0, "DD-RSH-CAM": 0.0}, {"member": "Sn", "r²SCAN": 1.0, "HSE06": 1.0}, {"member": "Sb", "r²SCAN": 1.0, "HSE06": 1.0, "DD-RSH-CAM": 2.0}, {"member": "Ba", "r²SCAN": -1.0, "HSE06": -1.0, "DD-RSH-CAM": -1.0}, {"member": "La", "note": "It has no larger supercell.", "r²SCAN": 0.0, "HSE06": 0.0, "DD-RSH-CAM": 0.0}, {"member": "Ce", "r²SCAN": 0.0, "HSE06": 0.0, "DD-RSH-CAM": 0.0}, {"member": "Gd", "note": "Its 4f electrons are held in the core.", "r²SCAN": 0.0, "HSE06": 0.0, "DD-RSH-CAM": 0.0}, {"member": "Er", "note": "Its 4f electrons are held in the core.", "r²SCAN": 0.0, "HSE06": 0.0, "DD-RSH-CAM": 0.0}, {"member": "Hf", "r²SCAN": 1.0, "HSE06": 1.0, "DD-RSH-CAM": 1.0}, {"member": "Ta", "r²SCAN": 0.0, "HSE06": 0.0, "DD-RSH-CAM": 0.0}, {"member": "W", "r²SCAN": 1.0, "HSE06": 1.0, "DD-RSH-CAM": 1.0}, {"member": "Re", "r²SCAN": 0.0, "HSE06": 0.0, "DD-RSH-CAM": 0.0}, {"member": "Ir", "r²SCAN": 0.0, "HSE06": 0.0, "DD-RSH-CAM": 0.0}, {"member": "Pt", "r²SCAN": 0.0, "HSE06": -1.0, "DD-RSH-CAM": 0.0}, {"member": "Au", "r²SCAN": -1.0, "HSE06": -1.0, "DD-RSH-CAM": -1.0}, {"member": "Pb", "r²SCAN": 1.0, "HSE06": 1.0, "DD-RSH-CAM": 1.0}, {"member": "Bi", "r²SCAN": 0.0, "HSE06": 0.0, "DD-RSH-CAM": 1.0}], "agreement": {"all methods": {"on_each_member's_sign": {"agree": 28, "disagree": 0, "too_close_to_tell": 20}, "on_each_pair's_order": {"agree": 720, "disagree": 0, "too_close_to_tell": 408}}, "HSE06 against r²SCAN": {"on_each_member's_sign": {"agree": 28, "disagree": 0, "too_close_to_tell": 20}, "on_each_pair's_order": {"agree": 726, "disagree": 0, "too_close_to_tell": 402}, "mean_difference": -0.104, "mean_absolute_difference_as_percent_of_the_mean_size": 16.7, "mean_absolute_difference_in_changes_between_members_as_percent_of_their_mean_size": 21.2}, "DD-RSH-CAM against r²SCAN": {"on_each_member's_sign": {"agree": 22, "disagree": 0, "too_close_to_tell": 20}, "on_each_pair's_order": {"agree": 539, "disagree": 0, "too_close_to_tell": 322}, "mean_difference": -0.0238, "mean_absolute_difference_as_percent_of_the_mean_size": 20.8, "mean_absolute_difference_in_changes_between_members_as_percent_of_their_mean_size": 27.0}}}, {"quantity": "the distance from the guest to its nearest atom at that charge, in Å", "methods_and_checks": ["It is VASP's, in the first supercell, after a search in PBEsol, and wasn't checked against measurement. Each functional relaxes from the last one's structure, and stops once it's predicted to gain under 8 meV more (16 in r²SCAN, after its first step), so distances may be a few hundredths of an Å off its own minimum, or still the last one's."], "members": [{"member": "Li", "r²SCAN": 2.36}, {"member": "Be", "r²SCAN": 2.21}, {"member": "B", "r²SCAN": 2.06}, {"member": "C", "r²SCAN": 1.97}, {"member": "Na", "note": "It has no larger supercell.", "r²SCAN": 2.57}, {"member": "Mg", "r²SCAN": 2.46}, {"member": "Si", "r²SCAN": 2.28}, {"member": "K", "r²SCAN": 2.75}, {"member": "Ca", "r²SCAN": 2.67}, {"member": "Sc", "r²SCAN": 2.53}, {"member": "Ti", "r²SCAN": 2.43}, {"member": "V", "r²SCAN": 2.38}, {"member": "Cr", "r²SCAN": 2.35}, {"member": "Mn", "r²SCAN": 2.41}, {"member": "Fe", "r²SCAN": 2.33}, {"member": "Co", "r²SCAN": 2.28}, {"member": "Ni", "r²SCAN": 2.24}, {"member": "Cu", "r²SCAN": 2.3}, {"member": "Zn", "r²SCAN": 2.36}, {"member": "Ge", "r²SCAN": 2.35}, {"member": "As", "r²SCAN": 2.42}, {"member": "Sr", "r²SCAN": 2.77}, {"member": "Y", "r²SCAN": 2.65}, {"member": "Zr", "r²SCAN": 2.53}, {"member": "Nb", "r²SCAN": 2.46}, {"member": "Mo", "r²SCAN": 2.37}, {"member": "Ru", "r²SCAN": 2.29}, {"member": "Rh", "r²SCAN": 2.29}, {"member": "Pd", "r²SCAN": 2.35}, {"member": "Ag", "r²SCAN": 2.44}, {"member": "Cd", "r²SCAN": 2.51}, {"member": "In", "r²SCAN": 2.51}, {"member": "Sn", "r²SCAN": 2.5}, {"member": "Sb", "r²SCAN": 2.57}, {"member": "Ba", "r²SCAN": 2.89}, {"member": "La", "note": "It has no larger supercell.", "r²SCAN": 2.75}, {"member": "Ce", "r²SCAN": 2.7}, {"member": "Gd", "note": "Its 4f electrons are held in the core.", "r²SCAN": 2.66}, {"member": "Er", "note": "Its 4f electrons are held in the core.", "r²SCAN": 2.6}, {"member": "Hf", "r²SCAN": 2.48}, {"member": "Ta", "r²SCAN": 2.45}, {"member": "W", "r²SCAN": 2.38}, {"member": "Re", "r²SCAN": 2.31}, {"member": "Ir", "r²SCAN": 2.29}, {"member": "Pt", "r²SCAN": 2.35}, {"member": "Au", "r²SCAN": 2.41}, {"member": "Pb", "r²SCAN": 2.57}, {"member": "Bi", "r²SCAN": 2.71}]}]}